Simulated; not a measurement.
{"material": "P4₂/nmc Zn₃P₂(001) on Pmc2₁ InGaN₂(100) [wurtzite (11-20)]", "family": "junctions of semiconductors and insulators", "design": {"substrate": "InGaN2", "film": "Zn3P2", "fit": 1}, "method": "One abrupt interface between two stoichiometric slabs in vacuum, at 0 K, with the film strained to the substrate. Indices are on the axes of each space group's standard setting. Each crystal was relaxed beforehand in r²SCAN+rVV10 in VASP. The learned potential PET-MAD ranked its faces and endings, and with D3 chose the arrangement, and but for magnetic metals and some other magnets set the film's thinning and inner displacements and each slab's far face, which DFT holds as they are. r²SCAN+rVV10 in our DFT code (PAW, 480 eV, dipole correction) relaxed up to 6 Å on each side of the interface, and the same atoms of each slab alone, for up to three pairs of endings. The values are those of the pair with the highest work of separation less the cost of its two cuts, which is the potential's less what the bare slabs gain in DFT. Band edges are those of the unstrained bulk crystals in HSE06, plus any spin–orbit shift from r²SCAN in VASP, lined up by the atoms' potentials in each slab's middle, and followed to the interface along any field there.", "check_against_measurements": {"summary": "The valence offsets were compared with published measurements on 103 pairs, whatever face was measured, and the conduction offsets on 40, many of them derived from measured gaps. They were 0.91 and 0.93 eV off (root mean square). Half of the valence offsets were within 0.38 eV, but 19 missed by over 1 eV, and the worst by 3.9 eV. Sorted afterwards, those with a face that is said to be made neutral by a partly filled plane, or with a warning of a field, did no better than predicting no change, and those with a gap of over 6 eV were about 1.2 eV off. The work and the dipole are unchecked. About a fifth of the library was added after this comparison: most of its magnets, ordered alloys and semimetals, every crystal of over 24 atoms, and those with Pr, Nd or a noble gas.", "properties": {"valence offset": {"bar": "missed, with a mean error in a change of 0.92 eV, against a bar of 0.35 and 1.76 for predicting no change", "least_change_taken_as_resolved": "0.95 eV"}, "conduction offset": {"bar": "missed, with a mean error in a change of 0.70 eV, against a bar of 0.35 and 1.42 for predicting no change", "least_change_taken_as_resolved": "0.95 eV"}}}, "warnings": ["Under this face, InGaN₂'s ordered cell has planes with unlike shares of In and Ga, where a random alloy's are alike. So its bare levels and the values belong to this ordering and ending, and needn't be the alloy's.", "InGaN₂ is a small ordered cell, which stands for a crystal whose mixed atoms are usually disordered. Its gap and band edges may differ from a random one's by a few tenths of an eV.", "Only those faces of Zn₃P₂ that have small cells were tried, so it may have one of lower energy.", "Nothing tests how far the two crystals would react in time, or whether this interface could be grown. Other faces, endings or oxygen contents can give very different values."], "caution": "Some of these results are doubtful; see the notes after them.", "substrate": {"formula": "InGaN2", "space_group": "Pmc2_1", "lattice_lengths_A": [3.341, 5.848, 5.45], "face": "(100)", "cells_in_the_ending": 1, "outer_planes_before_relaxing": "In₂N₂, Ga₂N₂ at 1.7 Å", "on_the_relaxed_bare_face": "each element's outermost atom lies at a depth of 0.0 Å for N, 0.1 Å for In and 1.6 Å for Ga", "hse06_gap_eV": 1.59, "r2scan_rvv10_gap_without_spin_orbit_coupling_eV": 0.82, "spin_orbit_coupling_included": true, "bare_ionisation_energy_eV": 5.53, "bare_electron_affinity_eV": 3.94}, "film": {"formula": "Zn3P2", "space_group": "P4_2/nmc", "lattice_lengths_A": [7.996, 7.996, 11.306], "face": "(001)", "cells_in_the_ending": 1, "outer_planes_before_relaxing": "P₂, Zn₂ at 1.2 Å, Zn₄ at 1.6 Å, P₄ at 2.9 Å (the cut goes through a plane of P₄, and leaves it partly filled, with P₂)", "on_the_relaxed_bare_face": "each element's outermost atom lies at a depth of 0.0 Å for P and 0.2 Å for Zn", "note": "The lattice lengths are the unstrained crystal's, and the bare levels the strained film's.", "hse06_gap_eV": 1.17, "r2scan_rvv10_gap_without_spin_orbit_coupling_eV": 0.67, "spin_orbit_coupling_included": true, "bare_ionisation_energy_eV": 4.66, "bare_electron_affinity_eV": 3.49}, "fit": "1 cell of Zn₃P₂(001) on 2 of InGaN₂(100), with [010] along [01-1], in 63.7 Å² and 192 atoms; the film is strained by +3.4% and −3.6% in the plane and +0.3% along its normal", "values": {"valence_offset_eV": 0.95, "conduction_offset_eV": 0.53, "work_of_separation_J_per_m2": 1.51, "shortest_distance_across_A": 1.73, "interface_dipole_eV": 0.08, "alignment": "staggered (type II), with the lower conduction edge in InGaN₂ and the higher valence edge in Zn₃P₂"}, "standard_errors": {}, "definitions": {"valence_offset_eV": "The film's valence edge less the substrate's.", "conduction_offset_eV": "The film's conduction edge less the substrate's.", "work_of_separation_J_per_m2": "The energy to part the interface into two relaxed slabs, with the film still strained.", "shortest_distance_across_A": "The shortest distance between an atom of the substrate and one of the film.", "interface_dipole_eV": "How far joining raises the film's levels against the substrate's, from where a common vacuum level puts them."}, "search": ["the learned potential PET-MAD, with D3's dispersion, relaxed 32 placings of 4 pairs of endings, and has a work of separation of 1.50 J/m² for this one", "InGaN₂ ends, before relaxing and in one cell of its face, in In₂N₂, Ga₂N₂ at 1.7 Å", "Zn₃P₂ ends, before relaxing and in one cell of its face, in P₂, Zn₂ at 1.2 Å, Zn₄ at 1.6 Å, P₄ at 2.9 Å (the cut goes through a plane of P₄, and leaves it partly filled, with P₂)", "InGaN₂'s indices are on its ordered cell's axes, and its (100) is the (11-20) face of its parent wurtzite"], "other_endings": ["in the same DFT with Zn₃P₂ ending in Zn₂, P₂ at 1.2 Å, Zn₄ at 2.7 Å (the cut goes through a plane of P₄, and leaves it partly filled, with P₂), which ranks 0.25 J/m² behind: valence offset +1.52 eV, conduction offset +1.09 eV, dipole −0.75 eV and work of separation 1.29 J/m², with a bare ionisation energy of 3.27 eV for Zn₃P₂ and Zn–N nearest across (its joined cell's furthest atom, of Zn, moved 1.02 Å; less sure, for charge in r²SCAN's own bands)", "in the same DFT with InGaN₂ ending in Ga₂N₂, In₂N₂ at 1.7 Å and Zn₃P₂ ending in Zn₂, P₂ at 1.2 Å, Zn₄ at 2.7 Å (the cut goes through a plane of P₄, and leaves it partly filled, with P₂), which ranks 0.44 J/m² behind: valence offset +1.65 eV, conduction offset +1.23 eV, dipole −1.78 eV and work of separation 1.11 J/m², with a bare ionisation energy of 6.71 eV for InGaN₂, a bare ionisation energy of 3.27 eV for Zn₃P₂ and Zn–N nearest across (its joined cell's furthest atom, of Zn, moved 1.49 Å; less sure, for charge in r²SCAN's own bands and a rearranged joined cell)"], "bonding": "shortest distance across 1.73 Å (P–N, the film's atom first); contacts within 1.17 times their covalent radii and 0.7 Å of both atoms' shortest: P–N 3.1 per nm² at 1.73–1.75 Å, Zn–N 3.1 per nm² at 1.97–2.05 Å, Zn–In 4.7 per nm² at 2.67–2.78 Å", "structure": {"cell_A": [[5.45, 5.848, 0.0], [-5.45, 5.848, 0.0], [0.0, 0.0, 60.48]], "symbols": "Ga Ga N N In In N N Ga Ga N N In In N N Ga Ga N N In In N N Ga Ga N N In In N N Ga Ga N N In In N N Ga Ga N N In In N N Ga Ga N N In In N N Ga Ga N N In In N N Ga Ga N N In In N N Ga Ga N N In In N N Ga Ga N N In In N N Ga Ga N N In In N N Ga Ga N N In In N N Ga Ga N N In In N N P P Zn Zn Zn Zn Zn Zn P P P P Zn Zn Zn Zn Zn Zn P P P P Zn Zn Zn Zn Zn Zn P P P P Zn Zn Zn Zn Zn Zn P P P P Zn Zn Zn Zn Zn Zn P P P P Zn Zn Zn Zn Zn Zn P P P P Zn Zn Zn Zn Zn Zn P P P P Zn Zn Zn Zn Zn Zn P P", "substrate_atoms": 112, "positions_from_the_learned_potential_A": [[2.82, 3.64, 7.76], [0.09, 2.21, 7.76], [-0.83, 9.63, 7.43], [1.89, 2.07, 7.44], [-0.02, 4.88, 9.07], [-2.74, 6.82, 9.07], [2.15, 4.76, 9.18], [-0.58, 6.94, 9.18], [2.74, 3.85, 10.85], [0.01, 2.0, 10.85], [-0.77, 9.63, 10.8], [-3.49, 7.92, 10.8], [0.0, 4.84, 12.48], [-2.72, 6.86, 12.48], [2.17, 4.77, 12.48], [-0.55, 6.93, 12.48], [2.73, 3.86, 14.15], [0.01, 1.99, 14.15], [-0.77, 9.61, 14.15], [-3.5, 7.93, 14.15], [0.0, 4.84, 15.82], [-2.72, 6.86, 15.82], [2.17, 4.77, 15.82], [-0.55, 6.93, 15.82], [2.73, 3.86, 17.49], [0.01, 1.99, 17.49], [-0.77, 9.61, 17.49], [-3.5, 7.93, 17.49], [0.0, 4.84, 19.17], [-2.72, 6.86, 19.17], [2.17, 4.77, 19.17], [-0.55, 6.93, 19.17], [2.73, 3.86, 20.84], [0.01, 1.99, 20.84], [-0.77, 9.61, 20.84], [-3.5, 7.93, 20.84], [0.0, 4.84, 22.51], [-2.72, 6.86, 22.51], [2.17, 4.77, 22.51], [-0.55, 6.93, 22.51], [2.73, 3.86, 24.18], [0.01, 1.99, 24.18], [-0.77, 9.61, 24.18], [-3.5, 7.93, 24.18], [-0.02, 4.85, 25.86], [-2.71, 6.86, 25.83], [2.15, 4.79, 25.81], [-0.55, 6.92, 25.86], [2.71, 3.86, 27.42], [0.01, 2.05, 27.44], [-0.81, 9.57, 27.45], [1.95, 2.1, 27.5], [-0.1, 4.79, 29.41], [-2.76, 6.84, 29.17], [2.17, 4.85, 29.04], [-0.58, 6.96, 29.27], [-2.63, 3.64, 7.76], [0.09, 8.06, 7.76], [-0.83, 3.78, 7.43], [1.89, 7.91, 7.44], [-0.02, 10.72, 9.07], [2.7, 6.82, 9.07], [-3.3, 4.76, 9.18], [-0.58, 1.09, 9.18], [-2.71, 3.85, 10.85], [0.01, 7.85, 10.85], [-0.77, 3.78, 10.8], [1.96, 7.92, 10.8], [0.0, 10.69, 12.48], [2.73, 6.86, 12.48], [-3.28, 4.77, 12.48], [-0.55, 1.08, 12.48], [-2.72, 3.86, 14.15], [0.01, 7.84, 14.15], [-0.77, 3.76, 14.15], [1.95, 7.93, 14.15], [0.0, 10.69, 15.82], [2.73, 6.86, 15.82], [-3.28, 4.77, 15.82], [-0.55, 1.08, 15.82], [-2.72, 3.86, 17.49], [0.01, 7.84, 17.49], [-0.77, 3.76, 17.49], [1.95, 7.93, 17.49], [0.0, 10.69, 19.17], [2.73, 6.86, 19.17], [-3.28, 4.77, 19.17], [-0.55, 1.08, 19.17], [-2.72, 3.86, 20.84], [0.01, 7.84, 20.84], [-0.77, 3.76, 20.84], [1.95, 7.93, 20.84], [0.0, 10.69, 22.51], [2.73, 6.86, 22.51], [-3.28, 4.77, 22.51], [-0.55, 1.08, 22.51], [-2.72, 3.86, 24.18], [0.01, 7.84, 24.18], [-0.77, 3.76, 24.18], [1.95, 7.93, 24.18], [0.01, 10.7, 25.83], [2.71, 6.86, 25.87], [-3.27, 4.77, 25.83], [-0.57, 1.09, 25.84], [-2.73, 3.86, 27.48], [-0.01, 7.81, 27.53], [-0.78, 3.81, 27.59], [1.94, 7.94, 27.56], [-0.08, 10.6, 29.14], [2.59, 7.1, 29.43], [-3.39, 4.78, 29.06], [-0.53, 1.11, 29.07], [-1.82, 4.52, 53.05], [0.9, 7.45, 52.91], [2.26, 8.95, 51.92], [-0.47, 5.96, 51.91], [-0.65, 3.38, 51.28], [-2.99, 5.66, 51.27], [-0.23, 8.54, 51.07], [2.04, 6.34, 51.08], [-1.96, 7.38, 50.03], [0.93, 4.56, 50.01], [3.78, 7.49, 50.04], [0.9, 10.31, 50.0], [4.82, 5.79, 48.79], [2.45, 3.24, 48.79], [-0.32, 6.17, 48.72], [2.14, 8.69, 48.72], [-3.19, 5.92, 48.34], [-0.44, 3.09, 48.35], [0.92, 1.59, 47.25], [3.64, 4.51, 47.23], [-1.81, 4.51, 47.15], [0.91, 7.43, 47.14], [-0.47, 8.92, 46.02], [2.28, 5.95, 46.02], [2.1, 2.85, 45.67], [-0.28, 0.32, 45.67], [-3.0, 3.25, 45.57], [-0.62, 5.77, 45.56], [-1.78, 7.48, 44.35], [0.97, 4.48, 44.36], [3.6, 7.39, 44.36], [0.86, 10.39, 44.36], [-2.98, 5.81, 43.15], [-0.65, 3.22, 43.15], [2.07, 6.13, 43.05], [-0.24, 8.74, 43.04], [4.97, 5.97, 42.7], [2.3, 3.06, 42.69], [0.92, 1.59, 41.58], [-1.81, 4.51, 41.57], [3.64, 4.51, 41.48], [0.92, 7.44, 41.47], [2.3, 8.91, 40.35], [-0.48, 5.97, 40.35], [-0.25, 2.89, 40.0], [-3.39, 6.14, 40.0], [-0.65, 9.07, 39.9], [2.47, 5.81, 39.9], [-1.85, 7.39, 38.69], [0.86, 4.55, 38.69], [3.67, 7.48, 38.69], [0.96, 10.33, 38.69], [4.82, 5.78, 37.48], [2.45, 3.25, 37.48], [-0.28, 6.17, 37.38], [2.1, 8.7, 37.38], [-3.16, 5.95, 37.03], [-0.46, 3.07, 37.03], [0.92, 1.59, 35.91], [3.7, 4.43, 35.81], [-1.94, 4.42, 35.82], [0.82, 7.46, 35.83], [-0.61, 8.7, 34.39], [1.9, 5.66, 34.91], [1.93, 2.67, 34.11], [4.69, 6.33, 34.82], [2.22, 8.85, 34.32], [-1.11, 5.34, 33.89], [-1.85, 7.29, 32.9], [0.92, 4.58, 33.04], [3.78, 7.49, 33.11], [0.89, 9.56, 32.4], [-2.81, 4.03, 30.77], [-0.63, 3.29, 31.67], [2.37, 6.1, 31.92], [-0.22, 7.83, 31.04], [5.2, 5.7, 32.15], [2.22, 2.57, 31.4], [0.34, 1.42, 30.51], [3.15, 4.4, 30.39]], "relaxed_positions_A": [[2.82, 3.64, 7.76], [0.09, 2.21, 7.76], [-0.83, 9.63, 7.43], [1.89, 2.07, 7.44], [-0.02, 4.88, 9.07], [-2.74, 6.82, 9.07], [2.15, 4.76, 9.18], [-0.58, 6.94, 9.18], [2.74, 3.85, 10.85], [0.01, 2.0, 10.85], [-0.77, 9.63, 10.8], [-3.49, 7.92, 10.8], [0.0, 4.84, 12.48], [-2.72, 6.86, 12.48], [2.17, 4.77, 12.48], [-0.55, 6.93, 12.48], [2.73, 3.86, 14.15], [0.01, 1.99, 14.15], [-0.77, 9.61, 14.15], [-3.5, 7.93, 14.15], [0.0, 4.84, 15.82], [-2.72, 6.86, 15.82], [2.17, 4.77, 15.82], [-0.55, 6.93, 15.82], [2.73, 3.86, 17.49], [0.01, 1.99, 17.49], [-0.77, 9.61, 17.49], [-3.5, 7.93, 17.49], [0.0, 4.84, 19.17], [-2.72, 6.86, 19.17], [2.17, 4.77, 19.17], [-0.55, 6.93, 19.17], [2.73, 3.86, 20.84], [0.01, 1.99, 20.84], [-0.77, 9.61, 20.84], [-3.5, 7.93, 20.84], [0.0, 4.84, 22.51], [-2.72, 6.86, 22.51], [2.17, 4.77, 22.51], [-0.55, 6.93, 22.51], [2.73, 3.86, 24.18], [0.01, 1.99, 24.18], [-0.77, 9.61, 24.18], [-3.5, 7.93, 24.18], [-0.02, 4.84, 25.87], [-2.72, 6.86, 25.84], [2.15, 4.79, 25.8], [-0.55, 6.92, 25.85], [2.7, 3.86, 27.42], [-0.0, 2.05, 27.45], [-0.81, 9.58, 27.44], [1.93, 2.1, 27.5], [-0.11, 4.8, 29.41], [-2.77, 6.86, 29.2], [2.13, 4.85, 29.04], [-0.61, 6.95, 29.25], [-2.63, 3.64, 7.76], [0.09, 8.06, 7.76], [-0.83, 3.78, 7.43], [1.89, 7.91, 7.44], [-0.02, 10.72, 9.07], [2.7, 6.82, 9.07], [-3.3, 4.76, 9.18], [-0.58, 1.09, 9.18], [-2.71, 3.85, 10.85], [0.01, 7.85, 10.85], [-0.77, 3.78, 10.8], [1.96, 7.92, 10.8], [0.0, 10.69, 12.48], [2.73, 6.86, 12.48], [-3.28, 4.77, 12.48], [-0.55, 1.08, 12.48], [-2.72, 3.86, 14.15], [0.01, 7.84, 14.15], [-0.77, 3.76, 14.15], [1.95, 7.93, 14.15], [0.0, 10.69, 15.82], [2.73, 6.86, 15.82], [-3.28, 4.77, 15.82], [-0.55, 1.08, 15.82], [-2.72, 3.86, 17.49], [0.01, 7.84, 17.49], [-0.77, 3.76, 17.49], [1.95, 7.93, 17.49], [0.0, 10.69, 19.17], [2.73, 6.86, 19.17], [-3.28, 4.77, 19.17], [-0.55, 1.08, 19.17], [-2.72, 3.86, 20.84], [0.01, 7.84, 20.84], [-0.77, 3.76, 20.84], [1.95, 7.93, 20.84], [0.0, 10.69, 22.51], [2.73, 6.86, 22.51], [-3.28, 4.77, 22.51], [-0.55, 1.08, 22.51], [-2.72, 3.86, 24.18], [0.01, 7.84, 24.18], [-0.77, 3.76, 24.18], [1.95, 7.93, 24.18], [0.01, 10.7, 25.83], [2.7, 6.87, 25.88], [-3.28, 4.78, 25.82], [-0.57, 1.09, 25.83], [-2.74, 3.87, 27.48], [-0.02, 7.81, 27.53], [-0.78, 3.82, 27.59], [1.93, 7.94, 27.56], [-0.08, 10.59, 29.17], [2.56, 7.1, 29.43], [-3.41, 4.78, 29.06], [-0.57, 1.11, 29.07], [-1.78, 4.51, 53.07], [0.94, 7.44, 52.93], [2.29, 8.95, 51.94], [-0.44, 5.95, 51.93], [-0.61, 3.37, 51.3], [-2.96, 5.65, 51.29], [-0.19, 8.53, 51.09], [2.08, 6.34, 51.1], [-1.93, 7.37, 50.05], [0.96, 4.55, 50.04], [3.82, 7.49, 50.06], [0.93, 10.3, 50.02], [4.85, 5.79, 48.81], [2.48, 3.23, 48.81], [-0.28, 6.16, 48.74], [2.18, 8.68, 48.74], [-3.15, 5.91, 48.37], [-0.4, 3.09, 48.37], [0.95, 1.58, 47.27], [3.67, 4.5, 47.26], [-1.77, 4.5, 47.18], [0.95, 7.43, 47.16], [-0.43, 8.91, 46.04], [2.32, 5.94, 46.04], [2.14, 2.84, 45.69], [-0.24, 0.32, 45.69], [-2.97, 3.24, 45.59], [-0.59, 5.77, 45.59], [-1.74, 7.47, 44.38], [1.0, 4.47, 44.38], [3.64, 7.39, 44.38], [0.9, 10.39, 44.38], [-2.94, 5.8, 43.17], [-0.62, 3.21, 43.17], [2.1, 6.13, 43.07], [-0.21, 8.73, 43.07], [5.0, 5.97, 42.72], [2.34, 3.06, 42.72], [0.95, 1.58, 41.6], [-1.77, 4.51, 41.59], [3.68, 4.51, 41.51], [0.95, 7.43, 41.49], [2.34, 8.91, 40.37], [-0.44, 5.96, 40.38], [-0.21, 2.89, 40.03], [-3.35, 6.13, 40.02], [-0.62, 9.06, 39.92], [2.51, 5.81, 39.92], [-1.81, 7.39, 38.71], [0.9, 4.54, 38.71], [3.71, 7.47, 38.72], [1.0, 10.32, 38.71], [4.86, 5.77, 37.51], [2.48, 3.24, 37.51], [-0.25, 6.17, 37.4], [2.14, 8.69, 37.4], [-3.13, 5.94, 37.05], [-0.43, 3.06, 37.06], [0.95, 1.58, 35.94], [3.73, 4.42, 35.83], [-1.9, 4.41, 35.85], [0.86, 7.45, 35.85], [-0.6, 8.65, 34.43], [1.96, 5.66, 34.94], [1.96, 2.65, 34.12], [4.74, 6.33, 34.79], [2.21, 8.89, 34.33], [-1.11, 5.31, 33.89], [-1.8, 7.26, 32.89], [0.94, 4.55, 33.06], [3.75, 7.5, 33.12], [0.91, 9.59, 32.41], [-2.77, 4.11, 30.8], [-0.59, 3.28, 31.69], [2.35, 6.1, 31.9], [-0.1, 7.79, 31.05], [5.16, 5.69, 32.13], [2.24, 2.61, 31.45], [0.35, 1.41, 30.5], [3.16, 4.4, 30.38]], "largest_force_eV_per_A": 0.036}, "notes_on_the_results": {"warnings": ["Zn₃P₂'s bare levels, and so the dipole, are those of its partly filled plane, and may be far from a real surface's. So may the line-up, where the crystals hardly bond.", "The joined cell has rearranged, moving an atom of Zn in Zn₃P₂ by 2.0 Å, and another search could end elsewhere.", "The crystals have begun to react or mix, and the values include that. These atoms have lost at least half of their shortest bonds to their own crystal, and are bonded to the other: 1 Zn of Zn₃P₂ (from P to N).", "Alone, the slab of Zn₃P₂ has rearranged, moving an atom of Zn by 1.4 Å. Its bare levels are that slab's, and the work is measured against it."]}, "run_times": ["structure search with the learned potential PET-MAD and D3 (192 atoms): 486 s on 16 vCPUs (AMD EPYC).", "r²SCAN+rVV10 potentials and edges of a bulk crystal in our DFT code, 2 runs (8 to 40 atoms): 4 to 21 s each on 16 vCPUs (AMD EPYC).", "HSE06 band edges of a bulk crystal in our DFT code (8 atoms): 22 s on 16 vCPUs (AMD EPYC).", "HSE06 band edges of a bulk crystal in our DFT code (40 atoms): 12 s on 60 vCPUs (AMD EPYC).", "r²SCAN+rVV10 relaxation of a slab in our DFT code, 7 runs (80 to 192 atoms): 52 to 1,139 s each on 16 vCPUs (Intel Xeon).", "r²SCAN+rVV10 single point of a slab in our DFT code, 3 runs (192 atoms): 257 to 537 s each on 60 vCPUs (Intel Xeon).", "r²SCAN+rVV10 single point of a slab in our DFT code, 4 runs (80 to 112 atoms): 95 to 284 s each on 16 vCPUs (Intel Xeon)."]}